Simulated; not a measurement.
{"series": "Adsorption of ammonia and the methylamines on Si(100)-(2×1), with one Cl on each dimer atom", "what_changes": "the number of methyl groups", "about": "These values are gathered from the members' own records, and the series may have further members that aren't given here. A pair of members is compared in the methods that have both. The methods disagree on it if two put it in opposite orders, each by more than any stated margin, and it's otherwise too close to tell if one is within that margin. Signs are counted likewise. A percentage is null where the mean size is within the margin. Agreement between methods doesn't show that they're right.", "quantities": [{"quantity": "adsorption energy, in eV", "methods_and_checks": ["Plane-wave PAW DFT, with one adsorbate in a periodic slab's cell. A learned potential proposed the poses, r²SCAN+rVV10 relaxed the best, and the other functionals took its lowest structure, which they relaxed again on metals and left as it was elsewhere, so another form may be lower in them. Each value is for the lowest structure found in which the adsorbate stays whole, counted from the clean slab and the free adsorbate, and is negative for binding. A member that reacted in every start, or in effect in its lowest structure, is missing. Reactions weren't searched for and no barrier was calculated, so a member with no remark on a lower product may be only metastable too. Members can also differ in their cell, as each one's coverage shows, and unlike surfaces in their slab's thickness and in how fully they're ended."], "members": [{"member": "NH3", "note": "0.8 per nm²; N bonded to the surface's Si at 2.18 Å, hydrogen-bonded, reaching below the outermost atoms; its class is unchecked against measurements", "r²SCAN+rVV10": -0.25, "rev-vdW-DF2": -0.21, "RPBE-D3": -0.12, "HSE06-D3": -0.26, "ωB97M-V": -0.26}, {"member": "MeNH2", "note": "0.8 per nm²; N bonded to the surface's Si at 1.97 Å, hydrogen-bonded; its class is unchecked against measurements", "r²SCAN+rVV10": -0.4, "rev-vdW-DF2": -0.38, "RPBE-D3": -0.15, "HSE06-D3": -0.39, "ωB97M-V": -0.47}, {"member": "HNMe2", "note": "0.8 per nm²; no bond to the surface; its class is unchecked against measurements", "r²SCAN+rVV10": -0.27, "rev-vdW-DF2": -0.24, "RPBE-D3": -0.25, "HSE06-D3": -0.26, "ωB97M-V": -0.28}, {"member": "NMe3", "note": "0.8 per nm²; no bond to the surface; its class is unchecked against measurements", "r²SCAN+rVV10": -0.28, "rev-vdW-DF2": -0.27, "RPBE-D3": -0.26, "HSE06-D3": -0.28, "ωB97M-V": -0.29}], "agreement": {"margin": 0.05, "all methods": {"on_each_member's_sign": {"agree": 4, "disagree": 0}, "on_each_pair's_order": {"agree": 0, "disagree": 2, "too_close_to_tell": 4}}, "rev-vdW-DF2 against r²SCAN+rVV10": {"on_each_member's_sign": {"agree": 4, "disagree": 0}, "on_each_pair's_order": {"agree": 3, "disagree": 0, "too_close_to_tell": 3}, "mean_difference": 0.025, "mean_absolute_difference_as_percent_of_the_mean_size": 8.3, "mean_absolute_difference_in_changes_between_members_as_percent_of_their_mean_size": 21.7}, "RPBE-D3 against r²SCAN+rVV10": {"on_each_member's_sign": {"agree": 4, "disagree": 0}, "on_each_pair's_order": {"agree": 0, "disagree": 2, "too_close_to_tell": 4}, "mean_difference": 0.105, "mean_absolute_difference_as_percent_of_the_mean_size": 35.0, "mean_absolute_difference_in_changes_between_members_as_percent_of_their_mean_size": 173.9}, "HSE06-D3 against r²SCAN+rVV10": {"on_each_member's_sign": {"agree": 4, "disagree": 0}, "on_each_pair's_order": {"agree": 3, "disagree": 0, "too_close_to_tell": 3}, "mean_difference": 0.0025, "mean_absolute_difference_as_percent_of_the_mean_size": 2.5, "mean_absolute_difference_in_changes_between_members_as_percent_of_their_mean_size": 15.2}, "ωB97M-V against r²SCAN+rVV10": {"on_each_member's_sign": {"agree": 4, "disagree": 0}, "on_each_pair's_order": {"agree": 3, "disagree": 0, "too_close_to_tell": 3}, "mean_difference": -0.025, "mean_absolute_difference_as_percent_of_the_mean_size": 8.3, "mean_absolute_difference_in_changes_between_members_as_percent_of_their_mean_size": 39.1}}}]}